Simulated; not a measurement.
{"series": "Defects on a site of Ti in anatase TiO2, at the charge 0", "what_changes": "the guest", "about": "These values are gathered from the members' own records, and the series may have further members that aren't given here. A pair of members is compared in the methods that have both. The methods disagree on it if two put it in opposite orders, each by more than any stated margin, and it's otherwise too close to tell if one is within that margin. Signs are counted likewise. A percentage is null where the mean size is within the margin. Agreement between methods doesn't show that they're right.", "quantities": [{"quantity": "the relaxation volume, in Å³", "methods_and_checks": ["Plane-wave PAW DFT, from supercells' stresses, with each method on its own lattice. Against measurements, and as a share of their mean size, HSE06 missed the volumes of 12 dopants in Si, Ge, GaAs and diamond by 20% on average, the pressure shifts of 16 levels in Si, Ge, GaAs and InP by 19%, and the traceless dipoles of 6 defects in Si and diamond by 26%, with every clear sign right. Most of those levels' shifts are largely the band's own. No other host was checked, and so no oxide or nitride."], "members": [{"member": "Cr on a site of Ti", "HSE06": -2.1, "DD-r²SCAN": -2.2, "r²SCAN": -2.2}, {"member": "Fe on a site of Ti", "HSE06": -1.2, "DD-r²SCAN": -1.4, "r²SCAN": -1.6}, {"member": "Ge on a site of Ti", "HSE06": -2.3, "DD-r²SCAN": -2.7, "r²SCAN": -2.5}, {"member": "Mn on a site of Ti", "HSE06": -3.9, "DD-r²SCAN": -4.0, "r²SCAN": -4.0}, {"member": "Sn on a site of Ti", "HSE06": 7.4, "DD-r²SCAN": 7.1, "r²SCAN": 7.5}, {"member": "a vacancy of Ti", "note": "The search had doubts of its own about this state, such as a rearranged host or a poor fit to a point charge.", "HSE06": 8.2, "DD-r²SCAN": 6.7, "r²SCAN": 6.3}, {"member": "vanadium on a site of Ti", "HSE06": -1.0, "DD-r²SCAN": -1.1, "r²SCAN": -1.1}], "agreement": {"margin": 0.7, "all methods": {"on_each_member's_sign": {"agree": 7, "disagree": 0}, "on_each_pair's_order": {"agree": 17, "disagree": 1, "too_close_to_tell": 3}}, "DD-r²SCAN against HSE06": {"on_each_member's_sign": {"agree": 7, "disagree": 0}, "on_each_pair's_order": {"agree": 18, "disagree": 0, "too_close_to_tell": 3}, "mean_difference": -0.386, "mean_absolute_difference_as_percent_of_the_mean_size": 10.3, "mean_absolute_difference_in_changes_between_members_as_percent_of_their_mean_size": 8.8}, "r²SCAN against HSE06": {"on_each_member's_sign": {"agree": 7, "disagree": 0}, "on_each_pair's_order": {"agree": 17, "disagree": 1, "too_close_to_tell": 3}, "mean_difference": -0.386, "mean_absolute_difference_as_percent_of_the_mean_size": 11.1, "mean_absolute_difference_in_changes_between_members_as_percent_of_their_mean_size": 11.8}}}]}